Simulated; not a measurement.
{"reaction": "PtF6 + HCOOH → Pt(HCOO)F5 + HF", "what": "Protolysis in the gas: the HCOO of HCOOH takes the place of F on Pt, and that leaves with its H.", "abbreviations": {"HCOO": "formate"}, "about": "One reaction of two uncharged molecules in the gas. The first is a precursor for atomic layer or chemical vapour deposition, a fragment of one or the product of its earlier exchanges, and the other a co-reactant, etchant, by-product or radical that it may meet. Such reactions run where doses overlap, and are only analogues of those on a surface. The reaction was listed by rule, so the same pair may react faster in another way, and its molecules may never have been made. Each is taken as a monomer, though some, such as BH3 and many of Al's, dimerise. Formulas show which atoms are joined, and no multiple bonds.", "method": {"program": "PySCF 2.15.1, in Gaussian basis sets with density fitting. Elements beyond Kr have scalar-relativistic core potentials, and lighter ones no relativity.", "search": "The learned potential OrbMol-v2 searched each molecule's shapes, conformers and spins. It sought the path from random guesses with the bonds half made, and by drawing the free molecules together, and followed each saddle down on both sides. Isomers of one complex are taken to interconvert freely.", "structures": "The lowest few forms of each molecule and the lowest path's saddles were relaxed in ωB97X-D3(BJ), in def2-TZVP with def2-SVP on C and H. So were that path's intermediates, and the reactants' complex and the deepest one where the potential binds them by over 34 kJ/mol, in one whole spin. That functional also gave the harmonic vibrations (by finite differences), the dipoles, the Mayer bond orders and the Hirshfeld charges, whose free atoms are spherical, spin-restricted Hartree–Fock ones.", "energies": "Single points on those structures in def2-TZVPD, with no counterpoise correction. ωB97M-V is the main method, and each molecule has the spin that is lowest in it. Open shells are unrestricted, and so is a singlet saddle, pair's complex or molecule with a partly filled d shell, where ωB97X-D3(BJ) finds that lower. Those states were tested for stability only in that functional, from which the others start. The d⁰ molecules of Cr, Ru and Os were tested too, unless a doubt says otherwise, but are taken as open shells only where all four functionals prefer that by 8 kJ/mol or more, since exact exchange favours it. Other singlet molecules are restricted and untested. r²SCAN has no exact exchange, and usually puts barriers too low. Spin–orbit coupling is left out, but for the levels of free O, OH and halogen atoms, which are from separate first-order PBE0 runs in our DFT code.", "CCSD(T)": "On restricted Hartree–Fock orbitals with a frozen core, in def2-TZVPP, plus MP2's change on going to def2-QZVPP. It isn't extrapolated to a complete basis. Transition metals' outer s and p shells, and the d shells of Ga to Br and In to I, are correlated in these valence bases with no counterpoise correction, which overbinds their saddles and complexes (by up to 26 kJ/mol, or 39%, in a few tests in MP2).", "thermal_terms": "Ideal gases at 1 bar, of rigid rotors with unscaled harmonic vibrations, each in one conformer. The entropy of modes under about 100 cm⁻¹ is damped by Grimme's formula. All the methods share these terms.", "rates": "Transition-state theory from the free reactants over each saddle, with Eckart's tunnelling. That is in series with their meeting, as hard spheres 5 Å across, and with the products' parting, by detailed balance with such a meeting (or for a single product, with its falling apart at kT/h). They're forward rates, in the limit of high pressure, with any complex in a steady state. An error of 10 kJ/mol changes one eightfold at 300 °C. The shared entropies' error can be tenfold too, and isn't in the spread."}, "known_errors": ["Against measurements on small molecules, ωB97M-V missed three of our five marks. Its reaction enthalpies are off by 7 kJ/mol on average (8%) in 27 cases with no transition metal, which passed, and by 20 (24%) in 14 with one, which missed. Its 16 rates of abstraction are off threefold on average, which passed. Its 12 other rates are off twentyfold, and their changes between like cases by 106%, which missed. The worst are its only two of transition metals: Ti(NMe2)4 with NH3 is ten million times too slow, for no known reason, and Fe(CO)4 with H2, which changes spin, 20,000 times too fast. Its 20 activation energies are off by 7 kJ/mol (42%), which missed. In that order CCSD(T), which lacks that Ti case, is off by 6%, 16%, elevenfold, eightfold and 21%. Four more cases have no calculated rate. Nearly all the rates are of silanes and germanes, and none is of Mo, W, Ru, Rh or Ir, nor of an exchange between centres, a silylation, an addition to an oxo or a transfer of O.", "In 47 random cases with a rate, most of them small, a separate search from other random starts gave one over ten times higher in 1 (2%), by 300,000 times, and over ten times lower in 2.", "DFT refines only the potential's lowest saddle for a stage, unless that fails. "], "molecules": {"PtF6": {"spin": "triplet", "other_spins_over_it_kJ_mol": {"singlet, as one determinant that mixes spins (⟨S²⟩ is 1.00 in ωB97M-V), so the pure spin's gap can be twice this": {"ωB97M-V": 18.5, "PW6B95-D3(BJ)": 15.6, "PBE0-D3(BJ)": 16.4, "r²SCAN-D4": 15.9}}, "reacting_bonds": ["Pt–F 1.82 Å, order 0.93"], "charges_e": ["Pt +1.05"], "dipole_D": 0.0, "symmetry_number": 24}, "HCOOH": {"spin": "singlet", "reacting_bonds": ["H–O 0.97 Å, order 0.95"], "dipole_D": 1.52, "symmetry_number": 1}, "Pt(HCOO)F5": {"spin": "triplet", "other_spins_over_it_kJ_mol": {"singlet, as one determinant that mixes spins (⟨S²⟩ is 1.01 in ωB97M-V), so the pure spin's gap can be twice this": {"ωB97M-V": 0.7, "PW6B95-D3(BJ)": 5.3, "PBE0-D3(BJ)": 7.2, "r²SCAN-D4": 13.5}}, "reacting_bonds": ["Pt–O 2.04 Å, order 0.48; summed over that group's 2 donor atoms, 0.51"], "charges_e": ["Pt +0.90"], "dipole_D": 7.3, "symmetry_number": 1}, "HF": {"spin": "singlet", "reacting_bonds": ["H–F 0.93 Å, order 0.97"], "dipole_D": 1.9, "symmetry_number": 1}}, "reaction_enthalpy_at_298_K_kJ_mol": {"ωB97M-V": -99.0, "PW6B95-D3(BJ)": -83.9, "PBE0-D3(BJ)": -76.7, "r²SCAN-D4": -51.6, "CCSD(T)": -86.3, "range": "47.4 kJ/mol, 60% of their mean size", "signs": "agree"}, "of_which_zero_point_kJ_mol": -10.6, "reaction_entropy_at_298_K_J_mol_K": -2.8, "ωB97M-V_reaction_free_energy_at_1_bar_kJ_mol": {"100 °C": -97.7, "200 °C": -97.4, "300 °C": -97.2, "400 °C": -97.2}, "paths": [{"whole_spin": "triplet", "tries": 240, "path": "The lowest that one search found. A lower one may exist.", "another_search": "Those tries were in two searches, and the other's path is 0.0 powers of ten slower at 300 °C in ωB97M-V.", "stages": [{"saddle_between": "the reactants' complex and the products' complex, by descents in DFT", "imaginary_mode_cm-1": "159i", "enthalpy_over_the_free_reactants_at_298_K_kJ_mol": {"ωB97M-V": -20.2, "PW6B95-D3(BJ)": 0.2, "PBE0-D3(BJ)": 14.8, "r²SCAN-D4": 48.9, "range": "69.1 kJ/mol, 329% of their mean size", "signs": "differ"}, "of_which_zero_point_kJ_mol": -10.2, "entropy_at_298_K_J_mol_K": -122.7, "parting": ["Pt–F 2.60 Å, order 0.16", "H–O 1.81 Å, order 0.03"], "forming": ["Pt–O 2.68 Å, order 0.11", "H–F 0.94 Å, order 0.92"], "charge_on_the_first_reactants_atoms_e": -0.32, "spin_on_them": 1.0, "structure_Å": "Pt 0.00 0.00 0.00; F 1.80 0.13 0.41; F 0.42 2.33 1.08; F -0.49 -0.08 1.78; F -1.81 -0.15 -0.49; F 0.44 0.05 -1.83; F 0.15 -1.84 -0.03; O -1.94 3.03 -2.87; C -1.43 2.13 -2.09; H -1.64 1.12 -2.52; O -0.83 2.32 -1.06; H 0.02 2.89 0.44"}]}], "rates": {"°C": [100, 200, 300, 400], "log10_rate_constant_cm3_per_molecule_and_s": {"ωB97M-V": [-10.2, -10.6, -10.8, -11.0], "PW6B95-D3(BJ)": [-12.9, -12.8, -12.7, -12.5], "PBE0-D3(BJ)": [-15.0, -14.4, -14.0, -13.7], "r²SCAN-D4": [-19.8, -18.2, -17.1, -16.3], "range": [9.6, 7.6, 6.3, 5.3]}, "ωB97M-V_log10_chance_per_collision": [-0.7, -1.2, -1.5, -1.6], "ωB97M-V_limited_at_300_°C_by": "a saddle", "ωB97M-V_tunnelling_factor_at_the_highest_saddle": [1.0, 1.0, 1.0, 1.0]}, "doubts": ["An open 5d shell has strong spin–orbit coupling, which is left out, and can move these energies by tens of kJ/mol.", "Some of these results are doubtful; see the notes after them."], "notes_on_the_results": {"doubts": ["Its highest saddle lies below the free reactants in electronic energy, where transition-state theory overstates the rate. No barrier was sought on the way into the complex before it."]}, "run_times": ["search over shapes, conformers and spins, with the learned potential OrbMol-v2, 4 runs (2 to 10 atoms): 12 to 85 s each on 4 vCPUs (AMD EPYC, Intel Xeon).", "ωB97X-D3(BJ) relaxations and vibrations, and single points in four functionals, in PySCF (7 atoms): 4,288 s on 16 vCPUs (AMD EPYC).", "ωB97X-D3(BJ) relaxations and vibrations, and single points in four functionals, in PySCF, 2 runs (2 to 5 atoms): 10 to 63 s each on 4 vCPUs (AMD EPYC).", "ωB97X-D3(BJ) relaxations and vibrations, and single points in four functionals, in PySCF (10 atoms): 6,860 s on 8 vCPUs (AMD EPYC).", "search for a reaction's path, with the learned potential OrbMol-v2, 2 runs (12 atoms): 353 to 627 s each on 16 vCPUs (AMD EPYC).", "ωB97X-D3(BJ) saddle search and vibrations, and single points in four functionals, in PySCF, 2 runs (12 atoms): 3,202 to 3,979 s each on 16 vCPUs (AMD EPYC).", "ωB97X-D3(BJ) relaxation of a complex, in PySCF, 2 runs (12 atoms): 2,853 to 3,288 s each on 16 vCPUs (AMD EPYC, Intel Xeon).", "CCSD(T) in a triple-zeta basis, and MP2 in that and a quadruple-zeta one, in PySCF (7 atoms): 3,444 s on 16 vCPUs (AMD EPYC).", "CCSD(T) in a triple-zeta basis, and MP2 in that and a quadruple-zeta one, in PySCF, 2 runs (2 to 5 atoms): 4 to 26 s each on 4 vCPUs (AMD EPYC).", "CCSD(T) in a triple-zeta basis, and MP2 in that and a quadruple-zeta one, in PySCF (10 atoms): 18,088 s on 32 vCPUs (Intel Xeon)."]}